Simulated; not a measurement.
{"material": "I4₁/amd Sn(100) on P4₂/mnm MnF₂(101)", "family": "metals on semiconductors and insulators", "design": {"substrate": "MnF2", "film": "Sn", "fit": 1}, "method": "One abrupt interface between two stoichiometric slabs in vacuum, at 0 K, with the film strained to the substrate. Indices are on the axes of each space group's standard setting. Each crystal was relaxed beforehand in r²SCAN+rVV10 in VASP. The learned potential PET-MAD ranked its faces and endings, and with D3 chose the arrangement, and but for magnetic metals and some other magnets set the film's thinning and inner displacements and each slab's far face, which DFT holds as they are. r²SCAN+rVV10 in our DFT code (PAW, 480 eV, dipole correction) relaxed up to 6 Å on each side of the interface, and the same atoms of each slab alone, for up to three pairs of endings. The values are those of the pair with the highest work of separation less the cost of its two cuts, which is the potential's less what the bare slabs gain in DFT. Band edges are those of the unstrained bulk crystals in HSE06, plus any spin–orbit shift from r²SCAN in VASP, lined up by the atoms' potentials in each slab's middle, and followed to the interface along any field there.", "check_against_measurements": {"summary": "The barriers were compared with published measurements on 249 pairs, whatever face was measured and with a pair's two barriers related by its measured gap, and were 0.45 eV off for electrons and 0.53 for holes (root mean square), with the largest misses on wide gaps. Their differences between two substrates under one metal beat predicting none, though for electrons only narrowly without the gaps of over 5 eV, but those between two metals on one substrate didn't: they were 0.44 eV off against 0.38, though 70% of those measured at 0.2 eV or more had the right sign. The works were compared with those of 62 pairs, mostly from liquid drops on ceramics or glass and then raised by 28% (the median by which the solid metals' calculated surface energies exceed their liquids' measured surface tensions), and were 0.76 J/m² too high on average, most of all on nitrides, SiC and diamond, and their differences were worse than predicting none (1.04 against 0.54 J/m²). The dipole is unchecked. Where two metals' barriers were calculated to differ by 0.65 eV or more, the measured difference was typically a third of that, so a ranking of metals is the calculation's, and may not hold in real contacts. The 25 electron barriers that were calculated at 0.6 eV or less, with 1.5 eV or more for holes, were 0.5 eV too low on average. About a fifth of the library was added after this comparison: most of its magnets, ordered alloys and semimetals, every crystal of over 24 atoms, and those with Pr, Nd or a noble gas. Eleven electron barriers with those metals, seven of them Cr's, were then 0.77 eV off, or 0.43 without Cr on BN, which was 2.2 eV too low. Three more were stopped unfinished.", "properties": {"electron barrier": {"bar": "missed, with an error in a change of substrate of 0.63 eV, against a bar of 0.40 and 1.31 for predicting no change", "least_change_taken_as_resolved": "0.65 eV"}, "hole barrier": {"bar": "missed, with an error in a change of substrate of 0.80 eV, against a bar of 0.40 and 1.71 for predicting no change", "least_change_taken_as_resolved": "0.8 eV"}}, "failed": {"a barrier's change between two metals on one substrate": "an error of 0.44 eV, against a bar of 0.40 and 0.38 for predicting no change", "work of separation": "an error in a change of 1.04 J/m², against a bar of 0.45 and 0.54 for predicting no change"}}, "known_limit": "Against measurements of liquid metals on crystals with a gap, this method's works of separation did worse than predicting no change. They are those of ideal, clean faces, and can be many times the measured ones, above all on diamond, SiC and nitrides.", "warnings": ["HSE06 can miss a magnet's gap by over 1 eV. It makes those of iron(III)'s and chromium(III)'s oxides too wide, and those of manganese(II)'s compounds too narrow.", "Nothing tests how far the two crystals would react in time, or whether this interface could be grown. Other faces, endings or oxygen contents can give very different values."], "caution": "Some of these results are doubtful; see the notes after them.", "substrate": {"formula": "MnF2", "space_group": "P4_2/mnm", "lattice_lengths_A": [4.835, 4.835, 3.29], "face": "(101)", "cells_in_the_ending": 1, "outer_planes_before_relaxing": "F₂, Mn₂ at 0.8 Å, F₂ at 1.7 Å, F₂ at 2.7 Å", "on_the_relaxed_bare_face": "each element's outermost atom lies at a depth of 0.0 Å for F and 0.8 Å for Mn", "space_group_note": "The group is that without the spins. The cell was relaxed in a magnetic order of lower symmetry.", "hse06_gap_eV": 4.82, "r2scan_rvv10_gap_without_spin_orbit_coupling_eV": 2.88, "spin_orbit_coupling_included": false, "bare_ionisation_energy_eV": 7.04, "bare_electron_affinity_eV": 2.23}, "film": {"formula": "Sn", "space_group": "I4_1/amd", "lattice_lengths_A": [5.836, 5.836, 3.185], "face": "(100)", "cells_in_the_ending": 1, "outer_planes_before_relaxing": "Sn₂, Sn₂ at 2.9 Å", "note": "The lattice lengths are the unstrained crystal's, and the bare levels the strained film's.", "bare_work_function_eV": 4.12}, "fit": "3 cells of Sn(100) on 2 of MnF₂(101), with [010] along [10-1], in 56.6 Å² and 108 atoms; the film is strained by +1.2% and +0.2% in the plane and −1.0% along its normal", "values": {"electron_barrier_eV": 2.08, "hole_barrier_eV": 2.73, "work_of_separation_J_per_m2": 0.39, "shortest_distance_across_A": 2.64, "interface_dipole_eV": -0.19}, "standard_errors": {}, "definitions": {"electron_barrier_eV": "The substrate's conduction edge less the Fermi level.", "hole_barrier_eV": "The Fermi level less the substrate's valence edge.", "work_of_separation_J_per_m2": "The energy to part the interface into two relaxed slabs, with the film still strained.", "shortest_distance_across_A": "The shortest distance between an atom of the substrate and one of the film.", "interface_dipole_eV": "How far joining raises the film's levels against the substrate's, from where a common vacuum level puts them."}, "search": ["the learned potential PET-MAD, with D3's dispersion, relaxed 32 placings, and has a work of separation of 0.65 J/m² for this one", "MnF₂ ends, before relaxing and in one cell of its face, in F₂, Mn₂ at 0.8 Å, F₂ at 1.7 Å, F₂ at 2.7 Å", "Sn ends, before relaxing and in one cell of its face, in Sn₂, Sn₂ at 2.9 Å", "the potential has no spin, and was given Zn in place of Mn", "in the search, magnetic MnF₂ kept its bulk's structure throughout"], "other_endings": [], "bonding": "shortest distance across 2.64 Å (Sn–F, the film's atom first); contacts within 1.17 times their covalent radii and 0.7 Å of both atoms' shortest: Sn–Mn 3.5 per nm² at 3.19 Å", "magnetism": ["bulk MnF₂ is antiferromagnetic, with 4.6 µB on Mn, which came lowest from 7 collinear starts in VASP's r²SCAN before it was relaxed, by 15 meV for each magnetic atom; longer and non-collinear orders weren't tried, and the real crystal's may differ", "in our DFT code's spheres, which differ from VASP's, its magnetic atoms nearest the interface have 4.1 µB on Mn, against 4.1 µB on Mn at the bare face; inside the slab they have 4.2 µB on Mn", "MnF₂'s cells are counted as magnetic ones, and its slab's moments needn't cancel", "with spins started as in the bulk, the joined cell has 0.0 µB, and its parts 0.0"], "moments_of_the_structures_atoms_bohr_magnetons": [0.0, -0.0, 4.17, -4.17, -0.03, 0.03, -0.03, 0.03, 4.2, -4.2, -0.03, 0.03, -0.03, 0.03, 4.2, -4.2, -0.03, 0.03, -0.03, 0.03, 4.2, -4.2, -0.03, 0.03, -0.03, 0.03, 4.2, -4.2, -0.03, 0.03, -0.03, 0.03, 4.19, -4.2, -0.03, 0.03, -0.02, 0.03, 4.07, -4.06, -0.01, 0.0, 0.0, -0.0, 4.17, -4.17, -0.03, 0.03, -0.03, 0.03, 4.2, -4.2, -0.03, 0.03, -0.03, 0.03, 4.2, -4.2, -0.03, 0.03, -0.03, 0.03, 4.2, -4.2, -0.03, 0.03, -0.03, 0.03, 4.2, -4.2, -0.03, 0.03, -0.03, 0.03, 4.19, -4.2, -0.04, 0.04, -0.03, 0.02, 4.06, -4.09, -0.0, 0.0, -0.0, -0.0, -0.0, 0.0, 0.0, 0.0, 0.0, 0.0, 0.01, 0.01, 0.0, 0.0, -0.01, 0.01, -0.02, -0.0, -0.0, -0.0, 0.0, -0.0, -0.01, 0.01, -0.01, 0.03], "structure": {"cell_A": [[0.0, 5.848, 0.0], [-9.671, 0.0, 0.0], [0.0, 0.0, 43.2]], "symbols": "F F Mn Mn F F F F Mn Mn F F F F Mn Mn F F F F Mn Mn F F F F Mn Mn F F F F Mn Mn F F F F Mn Mn F F F F Mn Mn F F F F Mn Mn F F F F Mn Mn F F F F Mn Mn F F F F Mn Mn F F F F Mn Mn F F F F Mn Mn F F Sn Sn Sn Sn Sn Sn Sn Sn Sn Sn Sn Sn Sn Sn Sn Sn Sn Sn Sn Sn Sn Sn Sn Sn", "substrate_atoms": 84, "positions_from_the_learned_potential_A": [[-3.37, 4.04, 7.32], [-3.89, 1.11, 7.32], [-0.0, 5.25, 8.14], [-2.42, 2.33, 8.14], [-1.47, 0.62, 8.97], [-0.95, 3.55, 8.97], [-3.37, 2.19, 10.04], [-3.89, 5.11, 10.04], [-0.0, 3.4, 10.86], [-2.42, 0.48, 10.86], [-1.47, 4.62, 11.69], [-0.95, 1.69, 11.69], [-3.37, 0.34, 12.76], [-3.89, 3.26, 12.76], [0.0, 1.55, 13.58], [-2.42, 4.48, 13.58], [-1.47, 2.77, 14.41], [-0.95, 5.69, 14.41], [-3.37, 4.34, 15.48], [-3.89, 1.41, 15.48], [0.0, 5.55, 16.3], [-2.42, 2.63, 16.3], [-1.47, 0.92, 17.13], [-0.95, 3.84, 17.13], [-3.37, 2.49, 18.19], [-3.89, 5.41, 18.19], [0.0, 3.7, 19.02], [-2.42, 0.78, 19.02], [-1.47, 4.92, 19.85], [-0.95, 1.99, 19.85], [-3.37, 0.64, 20.91], [-3.89, 3.56, 20.91], [0.0, 1.85, 21.74], [-2.42, 4.77, 21.74], [-1.47, 3.07, 22.57], [-0.95, 0.14, 22.57], [-3.37, 4.63, 23.63], [-3.89, 1.71, 23.63], [-4.84, -0.0, 24.46], [-2.42, 2.92, 24.46], [-1.47, 1.22, 25.29], [-0.95, 4.14, 25.29], [-8.2, 4.04, 7.32], [-8.72, 1.11, 7.32], [-4.84, 5.25, 8.14], [-7.25, 2.33, 8.14], [-6.31, 0.62, 8.97], [-5.78, 3.55, 8.97], [-8.2, 2.19, 10.04], [-8.72, 5.11, 10.04], [-4.84, 3.4, 10.86], [-7.25, 0.48, 10.86], [-6.31, 4.62, 11.69], [-5.78, 1.69, 11.69], [-8.2, 0.34, 12.76], [-8.72, 3.26, 12.76], [-4.84, 1.55, 13.58], [-7.25, 4.48, 13.58], [-6.31, 2.77, 14.41], [-5.78, 5.69, 14.41], [-8.2, 4.34, 15.48], [-8.72, 1.41, 15.48], [-4.84, 5.55, 16.3], [-7.25, 2.63, 16.3], [-6.31, 0.92, 17.13], [-5.78, 3.84, 17.13], [-8.2, 2.49, 18.19], [-8.72, 5.41, 18.19], [-4.84, 3.7, 19.02], [-7.25, 0.78, 19.02], [-6.31, 4.92, 19.85], [-5.78, 1.99, 19.85], [-8.2, 0.64, 20.91], [-8.72, 3.56, 20.91], [-4.84, 1.85, 21.74], [-7.25, 4.77, 21.74], [-6.31, 3.07, 22.57], [-5.78, 0.14, 22.57], [-8.2, 4.63, 23.63], [-8.72, 1.71, 23.63], [0.0, 0.0, 24.46], [-7.25, 2.92, 24.46], [-6.31, 1.22, 25.29], [-5.78, 4.14, 25.29], [-8.04, 3.73, 35.88], [-4.72, 0.81, 35.88], [-6.16, 0.8, 33.18], [-6.57, 3.72, 33.18], [-7.81, 3.74, 30.35], [-4.81, 0.8, 30.44], [-6.22, 0.91, 27.74], [-6.29, 3.84, 27.66], [-1.59, 3.73, 35.88], [-7.94, 0.81, 35.88], [-9.38, 0.8, 33.18], [-0.12, 3.72, 33.18], [-1.37, 3.72, 30.27], [-8.14, 0.81, 30.27], [-9.15, 0.79, 27.32], [-9.5, 3.7, 27.51], [-4.81, 3.73, 35.88], [-1.5, 0.81, 35.88], [-2.93, 0.8, 33.18], [-3.34, 3.72, 33.18], [-4.55, 3.72, 30.28], [-1.74, 0.81, 29.53], [-3.31, 0.7, 26.91], [-3.04, 3.63, 27.58]], "relaxed_positions_A": [[-3.37, 4.04, 7.32], [-3.89, 1.11, 7.32], [0.0, 5.25, 8.14], [-2.42, 2.33, 8.14], [-1.47, 0.62, 8.97], [-0.95, 3.55, 8.97], [-3.37, 2.19, 10.04], [-3.89, 5.11, 10.04], [0.0, 3.4, 10.86], [-2.42, 0.48, 10.86], [-1.47, 4.62, 11.69], [-0.95, 1.69, 11.69], [-3.37, 0.34, 12.76], [-3.89, 3.26, 12.76], [0.0, 1.55, 13.58], [-2.42, 4.48, 13.58], [-1.47, 2.77, 14.41], [-0.95, 5.69, 14.41], [-3.37, 4.34, 15.48], [-3.89, 1.41, 15.48], [0.0, 5.55, 16.3], [-2.42, 2.63, 16.3], [-1.47, 0.92, 17.13], [-0.95, 3.84, 17.13], [-3.37, 2.49, 18.19], [-3.89, 5.41, 18.19], [0.0, 3.7, 19.02], [-2.42, 0.78, 19.02], [-1.47, 4.92, 19.85], [-0.95, 1.99, 19.85], [-3.33, 0.66, 20.94], [-3.9, 3.59, 20.93], [0.01, 1.87, 21.75], [-2.4, 4.79, 21.74], [-1.55, 3.0, 22.51], [-0.84, 0.09, 22.51], [-3.28, 4.7, 23.69], [-3.93, 1.79, 23.69], [-4.82, 0.01, 24.43], [-2.37, 2.93, 24.47], [-1.56, 1.18, 25.06], [-0.8, 4.09, 25.02], [-8.2, 4.04, 7.32], [-8.72, 1.11, 7.32], [-4.84, 5.25, 8.14], [-7.25, 2.33, 8.14], [-6.31, 0.62, 8.97], [-5.78, 3.55, 8.97], [-8.2, 2.19, 10.04], [-8.72, 5.11, 10.04], [-4.84, 3.4, 10.86], [-7.25, 0.48, 10.86], [-6.31, 4.62, 11.69], [-5.78, 1.69, 11.69], [-8.2, 0.34, 12.76], [-8.72, 3.26, 12.76], [-4.84, 1.55, 13.58], [-7.25, 4.48, 13.58], [-6.31, 2.77, 14.41], [-5.78, 5.69, 14.41], [-8.2, 4.34, 15.48], [-8.72, 1.41, 15.48], [-4.84, 5.55, 16.3], [-7.25, 2.63, 16.3], [-6.31, 0.92, 17.13], [-5.78, 3.84, 17.13], [-8.2, 2.49, 18.19], [-8.72, 5.41, 18.19], [-4.84, 3.7, 19.02], [-7.25, 0.78, 19.02], [-6.31, 4.92, 19.85], [-5.78, 1.99, 19.85], [-8.18, 0.67, 20.93], [-8.75, 3.6, 20.94], [-4.82, 1.87, 21.74], [-7.26, 4.81, 21.75], [-6.38, 3.02, 22.49], [-5.69, 0.11, 22.52], [-8.12, 4.71, 23.71], [-8.74, 1.78, 23.7], [-0.02, 0.02, 24.46], [-7.18, 2.93, 24.42], [-6.34, 1.2, 25.09], [-5.66, 4.12, 25.02], [-8.07, 3.7, 35.93], [-4.75, 0.78, 35.94], [-6.19, 0.77, 33.24], [-6.6, 3.69, 33.24], [-7.93, 3.7, 30.31], [-4.84, 0.78, 30.42], [-6.35, 0.83, 27.7], [-6.47, 3.75, 27.7], [-1.62, 3.7, 35.93], [-7.98, 0.78, 35.94], [-9.41, 0.77, 33.24], [-0.16, 3.69, 33.24], [-1.42, 3.7, 30.4], [-8.06, 0.78, 30.31], [-9.36, 0.77, 27.54], [-9.6, 3.68, 27.65], [-4.85, 3.7, 35.93], [-1.53, 0.78, 35.94], [-2.97, 0.77, 33.24], [-3.38, 3.69, 33.24], [-4.55, 3.71, 30.09], [-1.65, 0.78, 29.97], [-3.37, 0.73, 27.47], [-2.96, 3.66, 27.52]], "largest_force_eV_per_A": 0.074}, "notes_on_the_results": {"warnings": ["In the joined cell, through much of the slab of Sn, some distances between neighbours have changed by about 0.3 Å beyond any strain, so it may no longer have the structure that is named."]}, "run_times": ["structure search with the learned potential PET-MAD and D3 (108 atoms): 154 s on 16 vCPUs (AMD EPYC).", "r²SCAN+rVV10 potentials and edges of a bulk crystal in our DFT code (6 atoms): 6 s on 16 vCPUs (AMD EPYC).", "HSE06 band edges of a bulk crystal in our DFT code (6 atoms): 20 s on 16 vCPUs (Intel Xeon).", "r²SCAN+rVV10 relaxation of a slab in our DFT code, 3 runs (24 to 108 atoms): 47 to 2,421 s each on 16 vCPUs (AMD EPYC, Intel Xeon).", "r²SCAN+rVV10 single point of a slab in our DFT code (108 atoms): 258 s on 60 vCPUs (Intel Xeon).", "r²SCAN+rVV10 single point of a slab in our DFT code, 2 runs (24 to 84 atoms): 29 to 210 s each on 16 vCPUs (AMD EPYC, Intel Xeon)."]}